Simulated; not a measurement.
{"material": "P6₃/mmc CuAlO₂(10-10) on P4₂/mnm TiO₂(100)", "family": "junctions of semiconductors and insulators", "design": {"substrate": "TiO2", "film": "CuAlO2 P6_3/mmc", "fit": 1}, "method": "One abrupt interface between two stoichiometric slabs in vacuum, at 0 K, with the film strained to the substrate. Indices are on the axes of each space group's standard setting. Each crystal was relaxed beforehand in r²SCAN+rVV10 in VASP. The learned potential PET-MAD ranked its faces and endings, and with D3 chose the arrangement, and but for magnetic metals and some other magnets set the film's thinning and inner displacements and each slab's far face, which DFT holds as they are. r²SCAN+rVV10 in our DFT code (PAW, 480 eV, dipole correction) relaxed up to 6 Å on each side of the interface, and the same atoms of each slab alone, for up to three pairs of endings. The values are those of the pair with the highest work of separation less the cost of its two cuts, which is the potential's less what the bare slabs gain in DFT. Band edges are those of the unstrained bulk crystals in HSE06, plus any spin–orbit shift from r²SCAN in VASP, lined up by the atoms' potentials in each slab's middle, and followed to the interface along any field there.", "check_against_measurements": {"summary": "The valence offsets were compared with published measurements on 103 pairs, whatever face was measured, and the conduction offsets on 40, many of them derived from measured gaps. They were 0.91 and 0.93 eV off (root mean square). Half of the valence offsets were within 0.38 eV, but 19 missed by over 1 eV, and the worst by 3.9 eV. Sorted afterwards, those with a face that is said to be made neutral by a partly filled plane, or with a warning of a field, did no better than predicting no change, and those with a gap of over 6 eV were about 1.2 eV off. The work and the dipole are unchecked. About a fifth of the library was added after this comparison: most of its magnets, ordered alloys and semimetals, every crystal of over 24 atoms, and those with Pr, Nd or a noble gas.", "properties": {"valence offset": {"bar": "missed, with a mean error in a change of 0.92 eV, against a bar of 0.35 and 1.76 for predicting no change", "least_change_taken_as_resolved": "0.95 eV"}, "conduction offset": {"bar": "missed, with a mean error in a change of 0.70 eV, against a bar of 0.35 and 1.42 for predicting no change", "least_change_taken_as_resolved": "0.95 eV"}}}, "warnings": ["Nothing tests how far the two crystals would react in time, or whether this interface could be grown. Other faces, endings or oxygen contents can give very different values."], "caution": "Some of these results are doubtful; see the notes after them.", "substrate": {"formula": "TiO2", "space_group": "P4_2/mnm", "lattice_lengths_A": [4.587, 4.587, 2.957], "face": "(100)", "cells_in_the_ending": 1, "outer_planes_before_relaxing": "O, Ti at 0.9 Å, O at 1.8 Å, O at 2.3 Å", "on_the_relaxed_bare_face": "each element's outermost atom lies at a depth of 0.0 Å for O and 1.0 Å for Ti", "hse06_gap_eV": 3.37, "r2scan_rvv10_gap_without_spin_orbit_coupling_eV": 2.21, "spin_orbit_coupling_included": false, "bare_ionisation_energy_eV": 8.38, "bare_electron_affinity_eV": 5.0}, "film": {"formula": "CuAlO2", "space_group": "P6_3/mmc", "lattice_lengths_A": [2.834, 2.834, 11.297], "face": "(10-10)", "cells_in_the_ending": 1, "outer_planes_before_relaxing": "CuO₂, Al₂ at 0.8 Å, CuO₂ at 1.6 Å, CuO₂ at 2.5 Å", "on_the_relaxed_bare_face": "each element's outermost atom lies at a depth of 0.0 Å for O, 0.0 Å for Cu and 0.8 Å for Al", "note": "The lattice lengths are the unstrained crystal's, and the bare levels the strained film's.", "hse06_gap_eV": 3.5, "r2scan_rvv10_gap_without_spin_orbit_coupling_eV": 2.26, "spin_orbit_coupling_included": true, "bare_ionisation_energy_eV": 5.98, "bare_electron_affinity_eV": 2.47}, "fit": "2 cells of CuAlO₂(10-10) on 5 of TiO₂(100), with [1-210] along [001], in 67.8 Å² and 248 atoms; the film is strained by +4.4% and +1.5% in the plane and −1.5% along its normal", "values": {"valence_offset_eV": 1.46, "conduction_offset_eV": 1.58, "work_of_separation_J_per_m2": 1.52, "shortest_distance_across_A": 1.81, "interface_dipole_eV": -0.95, "alignment": "staggered (type II), with the lower conduction edge in TiO₂ and the higher valence edge in CuAlO₂"}, "standard_errors": {}, "definitions": {"valence_offset_eV": "The film's valence edge less the substrate's.", "conduction_offset_eV": "The film's conduction edge less the substrate's.", "work_of_separation_J_per_m2": "The energy to part the interface into two relaxed slabs, with the film still strained.", "shortest_distance_across_A": "The shortest distance between an atom of the substrate and one of the film.", "interface_dipole_eV": "How far joining raises the film's levels against the substrate's, from where a common vacuum level puts them."}, "search": ["the learned potential PET-MAD, with D3's dispersion, relaxed 32 placings, and has a work of separation of 1.62 J/m² for this one", "TiO₂ ends, before relaxing and in one cell of its face, in O, Ti at 0.9 Å, O at 1.8 Å, O at 2.3 Å", "CuAlO₂ ends, before relaxing and in one cell of its face, in CuO₂, Al₂ at 0.8 Å, CuO₂ at 1.6 Å, CuO₂ at 2.5 Å"], "other_endings": [], "bonding": "shortest distance across 1.81 Å (Al–O, the film's atom first); contacts within 1.17 times their covalent radii and 0.7 Å of both atoms' shortest: Al–O 5.9 per nm² at 1.81–1.96 Å, O–Ti 5.9 per nm² at 1.91–2.04 Å, Cu–O 2.9 per nm² at 2.01 Å, Cu–Ti 1.5 per nm² at 2.55 Å", "structure": {"cell_A": [[2.957, 0.0, 0.0], [0.0, 22.937, 0.0], [0.0, 0.0, 50.4]], "symbols": "O Ti O O Ti O O Ti O O Ti O O Ti O O Ti O O Ti O O Ti O O Ti O O Ti O O Ti O O Ti O O Ti O O Ti O O Ti O O Ti O O Ti O O Ti O O Ti O O Ti O O Ti O O Ti O O Ti O O Ti O O Ti O O Ti O O Ti O O Ti O O Ti O O Ti O O Ti O O Ti O O Ti O O Ti O O Ti O O Ti O O Ti O O Ti O O Ti O O Ti O Cu O O Al Al Cu O O Cu O O Al Al Cu O O Cu O O Al Al Cu O O Cu O O Al Al Cu O O Cu O O Al Al Cu O O Cu O O Al Al Cu O O Cu O O Al Al Cu O O Cu O O Al Al Cu O O Cu O O Al Al Cu O O Cu O O Al Al Cu O O Cu O O Al Al Cu O O Cu O O Al Al Cu O O Cu O O Al Al Cu O O Cu O O Al Al Cu O O Cu O O Al Al Cu O O Cu O O Al Al Cu O O", "substrate_atoms": 120, "positions_from_the_learned_potential_A": [[2.96, 1.71, 6.62], [1.48, 2.21, 7.59], [0.0, 3.41, 8.37], [1.48, 1.0, 8.96], [2.95, 22.9, 9.83], [1.48, 3.74, 10.73], [0.0, 1.45, 11.24], [1.48, 2.29, 12.15], [0.0, 3.19, 13.04], [1.48, 0.9, 13.54], [0.0, 0.0, 14.44], [1.48, 3.69, 15.34], [0.0, 1.4, 15.83], [1.48, 2.29, 16.73], [0.0, 3.19, 17.63], [1.48, 0.9, 18.13], [0.0, 0.0, 19.03], [1.48, 3.68, 20.01], [2.95, 1.38, 20.6], [1.55, 2.3, 21.46], [2.94, 3.14, 22.49], [1.48, 0.82, 22.99], [0.08, 22.61, 23.61], [1.47, 5.53, 24.59], [2.96, 6.3, 6.62], [1.48, 6.8, 7.59], [0.0, 8.0, 8.37], [1.48, 5.59, 8.96], [2.95, 4.55, 9.83], [1.48, 8.33, 10.73], [0.0, 6.04, 11.24], [1.48, 6.88, 12.15], [0.0, 7.78, 13.04], [1.48, 5.49, 13.54], [0.0, 4.59, 14.44], [1.48, 8.28, 15.34], [0.0, 5.98, 15.83], [1.48, 6.88, 16.73], [0.0, 7.78, 17.63], [1.48, 5.49, 18.13], [0.0, 4.59, 19.03], [1.48, 8.34, 19.96], [2.96, 6.09, 20.3], [1.5, 6.89, 21.25], [2.95, 7.66, 22.33], [1.47, 5.3, 22.31], [2.95, 4.83, 23.51], [1.47, 8.51, 24.67], [2.96, 10.89, 6.62], [1.48, 11.39, 7.59], [0.0, 12.59, 8.37], [1.48, 10.18, 8.96], [2.95, 9.14, 9.83], [1.48, 12.91, 10.73], [0.0, 10.62, 11.24], [1.48, 11.47, 12.15], [0.0, 12.37, 13.04], [1.48, 10.07, 13.54], [0.0, 9.18, 14.44], [1.48, 12.86, 15.34], [0.0, 10.57, 15.83], [1.48, 11.47, 16.73], [0.0, 12.37, 17.63], [1.48, 10.07, 18.13], [0.0, 9.18, 19.03], [1.48, 12.95, 19.96], [0.01, 10.63, 20.42], [1.34, 11.53, 21.38], [0.0, 12.45, 22.28], [1.47, 10.09, 22.7], [2.94, 9.17, 23.59], [1.48, 13.15, 24.56], [2.96, 15.48, 6.62], [1.48, 15.97, 7.59], [0.0, 17.18, 8.37], [1.48, 14.77, 8.96], [2.95, 13.73, 9.83], [1.48, 17.5, 10.73], [0.0, 15.21, 11.24], [1.48, 16.06, 12.15], [0.0, 16.95, 13.04], [1.48, 14.66, 13.54], [0.0, 13.76, 14.44], [1.48, 17.45, 15.34], [0.0, 15.16, 15.83], [1.48, 16.06, 16.73], [0.0, 16.95, 17.63], [1.48, 14.66, 18.13], [0.0, 13.76, 19.03], [1.48, 17.5, 19.95], [0.0, 15.24, 20.39], [1.48, 16.03, 21.24], [2.96, 17.01, 22.23], [1.48, 14.83, 22.67], [2.95, 14.0, 23.68], [1.48, 17.71, 24.64], [2.96, 20.06, 6.62], [1.48, 20.56, 7.59], [0.0, 21.76, 8.37], [1.48, 19.35, 8.96], [2.95, 18.32, 9.83], [1.48, 22.09, 10.73], [0.0, 19.8, 11.24], [1.48, 20.64, 12.15], [0.0, 21.54, 13.04], [1.48, 19.25, 13.54], [0.0, 18.35, 14.44], [1.48, 22.04, 15.34], [0.0, 19.75, 15.83], [1.48, 20.64, 16.73], [0.0, 21.54, 17.63], [1.48, 19.25, 18.13], [0.0, 18.35, 19.03], [1.48, 22.04, 19.9], [2.96, 19.72, 20.39], [1.49, 20.61, 21.24], [2.96, 21.52, 22.07], [1.48, 19.29, 22.73], [2.96, 18.26, 23.48], [1.48, 21.49, 24.31], [1.48, 18.76, 43.78], [1.47, 20.63, 43.78], [1.48, 16.89, 43.78], [2.95, 21.39, 43.0], [2.96, 16.14, 43.0], [1.48, 13.03, 42.18], [1.48, 11.12, 42.3], [1.48, 14.94, 42.3], [2.96, 18.76, 41.32], [2.95, 20.65, 41.32], [2.96, 16.88, 41.33], [1.48, 21.66, 40.59], [1.48, 15.87, 40.59], [2.96, 13.03, 39.79], [2.96, 11.15, 39.79], [2.96, 14.91, 39.79], [1.48, 18.77, 38.97], [1.48, 20.67, 38.97], [1.48, 16.86, 38.97], [2.96, 21.63, 38.16], [2.96, 15.9, 38.16], [1.48, 13.03, 37.35], [1.48, 11.14, 37.35], [1.48, 14.92, 37.36], [2.96, 18.77, 36.56], [2.95, 20.65, 36.55], [0.0, 16.88, 36.55], [1.48, 21.63, 35.74], [1.48, 15.9, 35.75], [2.96, 13.03, 34.93], [2.96, 11.14, 34.94], [2.96, 14.92, 34.94], [1.48, 18.77, 34.14], [1.48, 20.65, 34.14], [1.48, 16.88, 34.14], [2.96, 21.63, 33.33], [2.96, 15.9, 33.33], [1.48, 13.03, 32.52], [1.48, 11.14, 32.52], [1.48, 14.92, 32.52], [2.96, 18.77, 31.72], [2.95, 20.65, 31.72], [0.0, 16.88, 31.72], [1.48, 21.63, 30.91], [1.48, 15.9, 30.91], [2.96, 13.05, 30.08], [2.96, 11.16, 30.1], [2.96, 14.92, 30.07], [1.48, 18.75, 29.27], [1.48, 20.65, 29.3], [1.48, 16.86, 29.29], [2.96, 21.65, 28.5], [2.96, 15.91, 28.4], [1.48, 13.06, 27.62], [1.48, 11.12, 27.62], [1.48, 14.97, 27.55], [0.0, 18.9, 26.94], [0.0, 20.79, 26.79], [2.96, 17.01, 26.88], [1.48, 21.87, 26.09], [1.48, 16.2, 25.86], [0.0, 12.42, 25.71], [2.95, 10.54, 25.14], [0.0, 15.38, 25.02], [1.48, 7.29, 43.78], [1.47, 9.16, 43.78], [1.48, 5.43, 43.78], [2.95, 9.92, 43.0], [2.96, 4.67, 43.0], [1.48, 1.56, 42.18], [1.48, 22.59, 42.3], [1.48, 3.47, 42.3], [2.96, 7.3, 41.32], [2.95, 9.18, 41.32], [2.96, 5.41, 41.33], [1.48, 10.19, 40.59], [1.48, 4.4, 40.59], [2.96, 1.56, 39.79], [2.96, 22.62, 39.79], [2.96, 3.44, 39.79], [1.48, 7.3, 38.97], [1.48, 9.2, 38.97], [1.48, 5.39, 38.97], [2.96, 10.17, 38.16], [2.96, 4.43, 38.16], [1.48, 1.56, 37.35], [1.48, 22.61, 37.35], [1.48, 3.45, 37.36], [2.96, 7.3, 36.56], [2.95, 9.19, 36.55], [0.0, 5.41, 36.55], [1.48, 10.17, 35.74], [1.48, 4.43, 35.75], [2.96, 1.56, 34.93], [2.96, 22.61, 34.94], [2.96, 3.45, 34.94], [1.48, 7.3, 34.14], [1.48, 9.19, 34.14], [1.48, 5.41, 34.14], [2.96, 10.17, 33.33], [2.96, 4.43, 33.33], [1.48, 1.56, 32.52], [1.48, 22.61, 32.52], [1.48, 3.45, 32.52], [2.96, 7.3, 31.72], [2.95, 9.19, 31.72], [0.0, 5.41, 31.72], [1.48, 10.17, 30.91], [1.48, 4.43, 30.91], [2.96, 1.56, 30.11], [2.96, 22.6, 30.14], [2.96, 3.44, 30.12], [1.48, 7.31, 29.32], [1.48, 9.21, 29.34], [1.48, 5.4, 29.34], [2.95, 10.17, 28.5], [2.95, 4.42, 28.52], [1.48, 1.6, 27.75], [1.48, 22.65, 27.8], [1.48, 3.47, 27.7], [2.95, 7.23, 27.07], [2.95, 9.06, 27.04], [2.95, 5.4, 26.96], [1.47, 9.8, 26.03], [1.48, 4.52, 26.09], [2.95, 1.86, 25.49], [2.96, 0.06, 25.58], [2.95, 3.65, 25.22]], "relaxed_positions_A": [[2.96, 1.71, 6.62], [1.48, 2.21, 7.59], [0.0, 3.41, 8.37], [1.48, 1.0, 8.96], [2.95, 22.9, 9.83], [1.48, 3.74, 10.73], [0.0, 1.45, 11.24], [1.48, 2.29, 12.15], [0.0, 3.19, 13.04], [1.48, 0.9, 13.54], [0.0, 0.0, 14.44], [1.48, 3.69, 15.34], [0.0, 1.4, 15.83], [1.48, 2.29, 16.73], [0.0, 3.19, 17.63], [1.48, 0.9, 18.13], [0.0, 0.0, 19.03], [1.48, 3.67, 19.99], [2.96, 1.37, 20.57], [1.52, 2.27, 21.46], [2.95, 3.14, 22.45], [1.48, 0.83, 22.95], [-0.0, 22.63, 23.62], [1.48, 5.51, 24.59], [2.96, 6.3, 6.62], [1.48, 6.8, 7.59], [0.0, 8.0, 8.37], [1.48, 5.59, 8.96], [2.95, 4.55, 9.83], [1.48, 8.33, 10.73], [0.0, 6.04, 11.24], [1.48, 6.88, 12.15], [0.0, 7.78, 13.04], [1.48, 5.49, 13.54], [0.0, 4.59, 14.44], [1.48, 8.28, 15.34], [0.0, 5.98, 15.83], [1.48, 6.88, 16.73], [0.0, 7.78, 17.63], [1.48, 5.49, 18.13], [0.0, 4.59, 19.03], [1.48, 8.33, 19.95], [2.96, 6.08, 20.29], [1.48, 6.88, 21.26], [2.96, 7.68, 22.31], [1.48, 5.3, 22.31], [2.95, 4.79, 23.52], [1.47, 8.5, 24.66], [2.96, 10.89, 6.62], [1.48, 11.39, 7.59], [0.0, 12.59, 8.37], [1.48, 10.18, 8.96], [2.95, 9.14, 9.83], [1.48, 12.91, 10.73], [0.0, 10.62, 11.24], [1.48, 11.47, 12.15], [0.0, 12.37, 13.04], [1.48, 10.07, 13.54], [0.0, 9.18, 14.44], [1.48, 12.86, 15.34], [0.0, 10.57, 15.83], [1.48, 11.47, 16.73], [0.0, 12.37, 17.63], [1.48, 10.07, 18.13], [0.0, 9.18, 19.03], [1.48, 12.94, 19.94], [0.01, 10.62, 20.4], [1.37, 11.52, 21.38], [-0.01, 12.44, 22.25], [1.48, 10.09, 22.69], [2.95, 9.18, 23.6], [1.48, 13.12, 24.54], [2.96, 15.48, 6.62], [1.48, 15.97, 7.59], [0.0, 17.18, 8.37], [1.48, 14.77, 8.96], [2.95, 13.73, 9.83], [1.48, 17.5, 10.73], [0.0, 15.21, 11.24], [1.48, 16.06, 12.15], [0.0, 16.95, 13.04], [1.48, 14.66, 13.54], [0.0, 13.76, 14.44], [1.48, 17.45, 15.34], [0.0, 15.16, 15.83], [1.48, 16.06, 16.73], [0.0, 16.95, 17.63], [1.48, 14.66, 18.13], [0.0, 13.76, 19.03], [1.48, 17.49, 19.93], [-0.0, 15.23, 20.38], [1.48, 16.01, 21.25], [2.96, 17.01, 22.21], [1.48, 14.81, 22.65], [2.96, 13.98, 23.7], [1.48, 17.68, 24.62], [2.96, 20.06, 6.62], [1.48, 20.56, 7.59], [0.0, 21.76, 8.37], [1.48, 19.35, 8.96], [2.95, 18.32, 9.83], [1.48, 22.09, 10.73], [0.0, 19.8, 11.24], [1.48, 20.64, 12.15], [0.0, 21.54, 13.04], [1.48, 19.25, 13.54], [0.0, 18.35, 14.44], [1.48, 22.04, 15.34], [0.0, 19.75, 15.83], [1.48, 20.64, 16.73], [0.0, 21.54, 17.63], [1.48, 19.25, 18.13], [0.0, 18.35, 19.03], [1.48, 22.03, 19.89], [2.96, 19.72, 20.4], [1.48, 20.6, 21.27], [2.96, 21.53, 22.07], [1.48, 19.29, 22.74], [2.96, 18.25, 23.5], [1.48, 21.52, 24.29], [1.48, 18.75, 43.78], [1.47, 20.62, 43.77], [1.48, 16.89, 43.77], [2.95, 21.38, 43.0], [2.96, 16.13, 43.0], [1.48, 13.02, 42.18], [1.48, 11.11, 42.29], [1.48, 14.93, 42.29], [2.96, 18.76, 41.31], [2.95, 20.64, 41.32], [2.96, 16.87, 41.32], [1.48, 21.66, 40.59], [1.48, 15.86, 40.59], [2.96, 13.02, 39.79], [2.96, 11.15, 39.78], [2.96, 14.9, 39.78], [1.48, 18.76, 38.97], [1.48, 20.66, 38.96], [1.48, 16.85, 38.97], [2.96, 21.63, 38.16], [2.96, 15.89, 38.16], [1.48, 13.03, 37.35], [1.48, 11.14, 37.35], [1.48, 14.91, 37.35], [2.96, 18.76, 36.55], [2.95, 20.65, 36.55], [0.0, 16.87, 36.55], [1.48, 21.63, 35.74], [1.48, 15.89, 35.74], [2.96, 13.03, 34.93], [2.96, 11.14, 34.93], [2.96, 14.91, 34.94], [1.48, 18.76, 34.14], [1.48, 20.65, 34.13], [1.48, 16.87, 34.13], [2.96, 21.63, 33.32], [2.96, 15.89, 33.33], [1.48, 13.03, 32.51], [1.48, 11.14, 32.52], [1.48, 14.91, 32.52], [2.96, 18.76, 31.72], [2.95, 20.65, 31.72], [0.0, 16.87, 31.72], [1.48, 21.63, 30.91], [1.48, 15.89, 30.91], [2.96, 13.04, 30.08], [2.96, 11.16, 30.09], [2.96, 14.92, 30.06], [1.48, 18.75, 29.28], [1.48, 20.65, 29.28], [1.48, 16.86, 29.28], [2.96, 21.65, 28.5], [2.96, 15.91, 28.41], [1.48, 13.05, 27.64], [1.48, 11.1, 27.6], [1.48, 14.97, 27.54], [-0.0, 18.9, 26.95], [-0.0, 20.79, 26.77], [2.96, 17.01, 26.87], [1.48, 21.86, 26.09], [1.48, 16.17, 25.89], [-0.0, 12.42, 25.71], [2.95, 10.53, 25.12], [-0.0, 15.36, 25.01], [1.48, 7.29, 43.78], [1.47, 9.15, 43.77], [1.48, 5.42, 43.77], [2.95, 9.91, 43.0], [2.96, 4.66, 43.0], [1.48, 1.55, 42.18], [1.48, 22.58, 42.29], [1.48, 3.46, 42.29], [2.96, 7.29, 41.31], [2.95, 9.18, 41.32], [2.96, 5.4, 41.32], [1.48, 10.19, 40.59], [1.48, 4.39, 40.59], [2.96, 1.56, 39.79], [2.96, 22.62, 39.78], [2.96, 3.43, 39.78], [1.48, 7.29, 38.97], [1.48, 9.19, 38.96], [1.48, 5.39, 38.97], [2.96, 10.16, 38.16], [2.96, 4.42, 38.16], [1.48, 1.56, 37.35], [1.48, 22.61, 37.35], [1.48, 3.44, 37.35], [2.96, 7.29, 36.55], [2.95, 9.18, 36.55], [0.0, 5.4, 36.55], [1.48, 10.16, 35.74], [1.48, 4.42, 35.74], [2.96, 1.56, 34.93], [2.96, 22.61, 34.93], [2.96, 3.44, 34.94], [1.48, 7.29, 34.14], [1.48, 9.18, 34.13], [1.48, 5.4, 34.13], [2.96, 10.16, 33.32], [2.96, 4.42, 33.33], [1.48, 1.56, 32.51], [1.48, 22.61, 32.52], [1.48, 3.44, 32.52], [2.96, 7.29, 31.72], [2.95, 9.18, 31.72], [0.0, 5.4, 31.72], [1.48, 10.16, 30.91], [1.48, 4.42, 30.91], [2.96, 1.55, 30.12], [2.96, 22.59, 30.12], [2.96, 3.44, 30.12], [1.48, 7.3, 29.34], [1.48, 9.21, 29.32], [1.48, 5.39, 29.33], [2.95, 10.16, 28.5], [2.96, 4.42, 28.53], [1.48, 1.6, 27.78], [1.48, 22.65, 27.78], [1.48, 3.47, 27.69], [2.96, 7.22, 27.1], [2.95, 9.05, 27.03], [2.96, 5.4, 26.96], [1.48, 9.8, 26.04], [1.48, 4.53, 26.11], [2.96, 1.86, 25.51], [2.96, 0.06, 25.56], [2.96, 3.64, 25.21]], "largest_force_eV_per_A": 0.036}, "notes_on_the_results": {"warnings": ["The joined cell has rearranged, moving an atom of O in TiO₂ by 1.8 Å, and another search could end elsewhere.", "The crystals have begun to react or mix, and the values include that. These atoms have lost at least half of their shortest bonds to their own crystal, and are bonded to the other: 1 Cu of CuAlO₂ (from O to O)."]}, "run_times": ["structure search with the learned potential PET-MAD and D3 (248 atoms): 557 s on 16 vCPUs (Intel Xeon).", "r²SCAN+rVV10 potentials and edges of a bulk crystal in our DFT code, 2 runs (6 to 8 atoms): 4 to 6 s each on 16 vCPUs (AMD EPYC, Intel Xeon).", "HSE06 band edges of a bulk crystal in our DFT code, 2 runs (6 to 8 atoms): 6 to 10 s each on 16 vCPUs (AMD EPYC, Intel Xeon).", "r²SCAN+rVV10 relaxation of a slab in our DFT code, 3 runs (120 to 248 atoms): 122 to 2,363 s each on 16 vCPUs (AMD EPYC).", "r²SCAN+rVV10 single point of a slab in our DFT code (248 atoms): 719 s on 60 vCPUs (Intel Xeon).", "r²SCAN+rVV10 single point of a slab in our DFT code, 2 runs (120 to 128 atoms): 110 to 151 s each on 16 vCPUs (AMD EPYC, Intel Xeon)."]}